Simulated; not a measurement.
{"material": "F-43m TiPtGe(110) on Fd-3m Lu₂Sn₂O₇(110)", "family": "junctions of semiconductors and insulators", "design": {"substrate": "Lu2Sn2O7", "film": "TiPtGe", "fit": 1}, "method": "One abrupt interface between two stoichiometric slabs in vacuum, at 0 K, with the film strained to the substrate. Indices are on the axes of each space group's standard setting. Each crystal was relaxed beforehand in r²SCAN+rVV10 in VASP. The learned potential PET-MAD ranked its faces and endings, and with D3 chose the arrangement, and but for magnetic metals and some other magnets set the film's thinning and inner displacements and each slab's far face, which DFT holds as they are. r²SCAN+rVV10 in our DFT code (PAW, 480 eV, dipole correction) relaxed up to 6 Å on each side of the interface, and the same atoms of each slab alone, for up to three pairs of endings. The values are those of the pair with the highest work of separation less the cost of its two cuts, which is the potential's less what the bare slabs gain in DFT. Band edges are those of the unstrained bulk crystals in HSE06, plus any spin–orbit shift from r²SCAN in VASP, lined up by the atoms' potentials in each slab's middle, and followed to the interface along any field there.", "check_against_measurements": {"summary": "The valence offsets were compared with published measurements on 103 pairs, whatever face was measured, and the conduction offsets on 40, many of them derived from measured gaps. They were 0.91 and 0.93 eV off (root mean square). Half of the valence offsets were within 0.38 eV, but 19 missed by over 1 eV, and the worst by 3.9 eV. Sorted afterwards, those with a face that is said to be made neutral by a partly filled plane, or with a warning of a field, did no better than predicting no change, and those with a gap of over 6 eV were about 1.2 eV off. The work and the dipole are unchecked. About a fifth of the library was added after this comparison: most of its magnets, ordered alloys and semimetals, every crystal of over 24 atoms, and those with Pr, Nd or a noble gas.", "properties": {"valence offset": {"bar": "missed, with a mean error in a change of 0.92 eV, against a bar of 0.35 and 1.76 for predicting no change", "least_change_taken_as_resolved": "0.95 eV"}, "conduction offset": {"bar": "missed, with a mean error in a change of 0.70 eV, against a bar of 0.35 and 1.42 for predicting no change", "least_change_taken_as_resolved": "0.95 eV"}}}, "known_limit": "Where our DFT code holds a lanthanide's 4f shell in the core, it uses pslibrary's PAW files with an added f projector. That projector was set by agreement with VASP, so a repeat in VASP isn't wholly independent. Our DFT code often warns that a k-mesh, which is shifted off Γ, lacks the crystal's symmetry. For 107 bulk crystals with that warning, the HSE06 gaps were within 0.1 eV of VASP's. Its effect on the slabs is untested.", "warnings": ["The 4f electrons of Lu are held in the core, as for a trivalent atom, by pslibrary's PAW files with an added f projector that was set by agreement with VASP.", "Nothing tests how far the two crystals would react in time, or whether this interface could be grown. Other faces, endings or oxygen contents can give very different values."], "caution": "Some of these results are doubtful; see the notes after them.", "substrate": {"formula": "Lu2Sn2O7", "space_group": "Fd-3m", "lattice_lengths_A": [10.24, 10.24, 10.24], "face": "(110)", "cells_in_the_ending": 1, "outer_planes_before_relaxing": "LuSnO₂, O₂ at 0.5 Å, Lu₂Sn₂O₆ at 2.0 Å (the cut goes through a plane of Lu₂Sn₂O₄, and leaves it partly filled, with LuSnO₂)", "on_the_relaxed_bare_face": "each element's outermost atom lies at a depth of 0.0 Å for O, 0.1 Å for Sn and 0.3 Å for Lu", "hse06_gap_eV": 4.45, "r2scan_rvv10_gap_without_spin_orbit_coupling_eV": 3.46, "spin_orbit_coupling_included": true, "bare_ionisation_energy_eV": 7.24, "bare_electron_affinity_eV": 2.79}, "film": {"formula": "TiPtGe", "space_group": "F-43m", "lattice_lengths_A": [5.937, 5.937, 5.937], "face": "(110)", "cells_in_the_ending": 1, "outer_planes_before_relaxing": "TiPtGe, TiPtGe at 2.1 Å", "on_the_relaxed_bare_face": "each element's outermost atom lies at a depth of 0.0 Å for Ge, 0.1 Å for Ti and 0.2 Å for Pt", "note": "The lattice lengths are the unstrained crystal's, and the bare levels the strained film's.", "hse06_gap_eV": 1.5, "r2scan_rvv10_gap_without_spin_orbit_coupling_eV": 1.1, "spin_orbit_coupling_included": true, "bare_ionisation_energy_eV": 4.74, "bare_electron_affinity_eV": 3.24}, "fit": "3 cells of TiPtGe(110) on 1 of Lu₂Sn₂O₇(110), with [1-1-2] along [1-10], in 74.1 Å² and 209 atoms; the film is strained by −0.4% and −0.4% in the plane and +0.4% along its normal", "values": {"valence_offset_eV": 3.54, "conduction_offset_eV": 0.59, "work_of_separation_J_per_m2": 2.09, "shortest_distance_across_A": 1.82, "interface_dipole_eV": 1.04, "alignment": "staggered (type II), with the lower conduction edge in Lu₂Sn₂O₇ and the higher valence edge in TiPtGe"}, "standard_errors": {}, "definitions": {"valence_offset_eV": "The film's valence edge less the substrate's.", "conduction_offset_eV": "The film's conduction edge less the substrate's.", "work_of_separation_J_per_m2": "The energy to part the interface into two relaxed slabs, with the film still strained.", "shortest_distance_across_A": "The shortest distance between an atom of the substrate and one of the film.", "interface_dipole_eV": "How far joining raises the film's levels against the substrate's, from where a common vacuum level puts them."}, "search": ["the learned potential PET-MAD, with D3's dispersion, relaxed 32 placings, and has a work of separation of 2.19 J/m² for this one", "Lu₂Sn₂O₇ ends, before relaxing and in one cell of its face, in LuSnO₂, O₂ at 0.5 Å, Lu₂Sn₂O₆ at 2.0 Å (the cut goes through a plane of Lu₂Sn₂O₄, and leaves it partly filled, with LuSnO₂)", "TiPtGe ends, before relaxing and in one cell of its face, in TiPtGe, TiPtGe at 2.1 Å"], "other_endings": [], "bonding": "shortest distance across 1.82 Å (Ti–O, the film's atom first); contacts within 1.17 times their covalent radii and 0.7 Å of both atoms' shortest: Ti–O 5.4 per nm² at 1.82–1.89 Å, Pt–O 1.3 per nm² at 2.34 Å, Ge–Sn 1.3 per nm² at 2.56 Å, Pt–Lu 1.3 per nm² at 2.77 Å, Pt–Sn 1.3 per nm² at 3.15 Å", "structure": {"cell_A": [[7.241, 0.0, 0.0], [0.0, 10.24, 0.0], [0.0, 0.0, 56.0]], "symbols": "O O Lu Sn O O Lu Lu Sn Sn O O O O O O O O O O Lu Lu Sn Sn O O O O Lu Lu Sn Sn O O O O O O O O O O Lu Lu Sn Sn O O O O Lu Lu Sn Sn O O O O O O O O O O Lu Lu Sn Sn O O O O Lu Lu Sn Sn O O O O O O O O O O Lu Lu Sn Sn O O O O Lu Lu Sn Sn O O O O O O O O Lu Sn O O Ti Pt Ge Ti Pt Ge Ti Pt Ge Ti Pt Ge Ti Pt Ge Ti Pt Ge Ti Pt Ge Ti Pt Ge Ti Pt Ge Ti Pt Ge Ti Pt Ge Ti Pt Ge Ti Pt Ge Ti Pt Ge Ti Pt Ge Ti Pt Ge Ti Pt Ge Ti Pt Ge Ti Pt Ge Ti Pt Ge Ti Pt Ge Ti Pt Ge Ti Pt Ge Ti Pt Ge Ti Pt Ge Ti Pt Ge Ti Pt Ge Ti Pt Ge Ti Pt Ge Ti Pt Ge Ti Pt Ge Ti Pt Ge Ti Pt Ge", "substrate_atoms": 110, "positions_from_the_learned_potential_A": [[5.52, 7.59, 7.38], [1.72, 7.59, 7.38], [3.62, 8.93, 7.68], [7.24, 8.69, 7.57], [1.47, 10.15, 7.71], [5.76, 10.15, 7.71], [1.82, 6.45, 9.38], [5.42, 6.45, 9.38], [1.73, 1.21, 9.24], [5.51, 1.21, 9.24], [3.62, 7.94, 9.47], [7.24, 5.31, 9.44], [7.24, 2.2, 9.17], [3.62, 0.84, 8.72], [7.24, 8.06, 9.44], [3.62, 5.1, 9.23], [1.66, 0.01, 10.87], [2.06, 2.61, 10.69], [5.17, 2.61, 10.69], [5.58, 0.01, 10.87], [7.24, 3.9, 10.99], [3.62, 8.85, 11.38], [0.0, 9.01, 11.19], [3.62, 3.92, 10.92], [5.68, 7.73, 11.5], [5.18, 5.11, 11.43], [2.05, 5.11, 11.43], [1.56, 7.73, 11.5], [5.41, 1.36, 12.94], [1.83, 1.36, 12.94], [5.45, 6.37, 12.98], [1.79, 6.37, 12.98], [7.24, 2.58, 12.92], [3.62, 0.04, 13.02], [3.62, 7.31, 13.01], [7.24, 5.46, 13.0], [3.62, 2.96, 12.87], [0.0, 9.95, 12.96], [5.19, 5.12, 14.54], [5.67, 7.68, 14.54], [1.57, 7.68, 14.54], [2.05, 5.12, 14.54], [3.62, 8.96, 14.78], [0.0, 3.84, 14.78], [3.62, 3.84, 14.78], [0.0, 8.96, 14.78], [2.05, 2.56, 15.02], [1.57, 0.0, 15.02], [5.67, 10.24, 15.02], [5.19, 2.56, 15.02], [1.81, 6.4, 16.59], [5.43, 6.4, 16.59], [1.81, 1.28, 16.59], [5.43, 1.28, 16.59], [3.62, 7.68, 16.59], [0.0, 5.12, 16.59], [0.0, 2.22, 16.59], [3.62, 0.34, 16.59], [0.0, 8.02, 16.59], [3.62, 4.78, 16.59], [1.57, 0.0, 18.16], [2.05, 2.56, 18.16], [5.19, 2.56, 18.16], [5.67, 0.0, 18.16], [0.0, 3.84, 18.4], [3.62, 8.96, 18.4], [0.0, 8.96, 18.4], [3.62, 3.84, 18.4], [5.67, 7.68, 18.64], [5.19, 5.12, 18.64], [2.05, 5.12, 18.64], [1.57, 7.68, 18.64], [5.44, 1.33, 20.08], [1.83, 1.26, 20.23], [5.44, 6.42, 20.21], [1.79, 6.35, 20.19], [0.03, 2.54, 20.15], [3.71, 10.22, 20.2], [3.6, 7.29, 20.18], [7.22, 5.45, 20.22], [3.62, 2.85, 20.29], [7.09, 9.91, 20.36], [5.13, 5.1, 21.7], [5.66, 7.87, 21.77], [1.47, 7.59, 21.76], [2.11, 4.99, 21.69], [3.48, 8.73, 21.82], [7.22, 3.89, 21.92], [3.65, 3.69, 22.17], [0.06, 8.99, 22.21], [1.89, 2.51, 22.43], [1.83, 10.12, 22.12], [6.93, 0.44, 23.44], [5.35, 2.49, 22.41], [1.87, 6.02, 23.74], [5.37, 6.15, 23.75], [1.75, 1.04, 23.83], [5.52, 1.65, 24.41], [3.55, 7.56, 23.6], [7.2, 5.0, 23.7], [1.22, 2.34, 25.31], [3.84, 0.48, 23.89], [7.19, 7.72, 23.93], [3.67, 4.69, 23.9], [1.74, 9.65, 25.03], [5.76, 9.65, 25.82], [3.79, 8.94, 25.16], [0.23, 8.53, 25.71], [4.9, 6.92, 25.84], [2.28, 6.09, 25.93], [5.64, 9.8, 48.53], [3.22, 8.95, 48.45], [0.81, 8.1, 48.62], [2.02, 9.8, 46.49], [6.84, 8.95, 46.45], [6.87, 1.25, 46.45], [5.65, 9.79, 44.36], [3.23, 8.94, 44.38], [0.82, 8.09, 44.36], [2.02, 9.79, 42.27], [6.85, 8.94, 42.27], [6.84, 1.26, 42.27], [5.64, 9.79, 40.16], [3.23, 8.94, 40.16], [0.81, 8.09, 40.16], [2.02, 9.79, 38.05], [6.85, 8.94, 38.05], [6.84, 1.26, 38.05], [5.64, 9.79, 35.95], [3.23, 8.94, 35.95], [0.81, 8.09, 35.95], [2.02, 9.79, 33.84], [6.85, 8.94, 33.84], [6.84, 1.26, 33.84], [5.63, 9.81, 31.76], [3.23, 8.93, 31.77], [0.81, 8.07, 31.77], [1.98, 9.88, 29.79], [6.82, 8.99, 29.71], [6.87, 1.34, 29.58], [5.5, 9.92, 27.66], [3.25, 8.96, 27.86], [1.05, 7.9, 28.03], [0.81, 2.98, 48.53], [5.63, 2.13, 48.45], [3.22, 1.27, 48.62], [4.43, 2.97, 46.49], [2.01, 2.12, 46.45], [2.04, 4.66, 46.45], [0.82, 2.96, 44.36], [5.65, 2.11, 44.38], [3.23, 1.26, 44.36], [4.44, 2.96, 42.27], [2.02, 2.11, 42.27], [2.02, 4.67, 42.27], [0.81, 2.96, 40.16], [5.64, 2.11, 40.16], [3.22, 1.26, 40.16], [4.44, 2.96, 38.05], [2.02, 2.11, 38.05], [2.02, 4.67, 38.05], [0.81, 2.96, 35.95], [5.64, 2.11, 35.95], [3.22, 1.26, 35.95], [4.44, 2.96, 33.84], [2.02, 2.11, 33.84], [2.02, 4.67, 33.84], [0.82, 2.97, 31.73], [5.64, 2.12, 31.71], [3.23, 1.28, 31.76], [4.43, 2.93, 29.6], [2.0, 2.16, 29.67], [2.05, 4.67, 29.55], [0.98, 2.79, 27.02], [5.59, 2.17, 27.46], [3.16, 1.26, 27.59], [3.23, 6.39, 48.53], [0.81, 5.54, 48.45], [5.64, 4.68, 48.62], [6.84, 6.39, 46.49], [4.43, 5.54, 46.45], [4.45, 8.08, 46.45], [3.23, 6.38, 44.36], [0.82, 5.52, 44.38], [5.64, 4.67, 44.36], [6.85, 6.38, 42.27], [4.43, 5.52, 42.27], [4.43, 8.09, 42.27], [3.23, 6.38, 40.16], [0.81, 5.52, 40.16], [5.64, 4.67, 40.16], [6.85, 6.38, 38.05], [4.43, 5.52, 38.05], [4.43, 8.09, 38.05], [3.23, 6.38, 35.95], [0.81, 5.52, 35.95], [5.64, 4.67, 35.95], [6.85, 6.38, 33.84], [4.43, 5.52, 33.84], [4.43, 8.09, 33.84], [3.25, 6.34, 31.71], [0.83, 5.51, 31.72], [5.64, 4.67, 31.73], [6.88, 6.33, 29.64], [4.47, 5.48, 29.58], [4.49, 7.99, 29.76], [3.67, 6.47, 27.07], [0.89, 5.43, 27.5], [5.89, 4.58, 27.68]], "relaxed_positions_A": [[5.52, 7.59, 7.38], [1.72, 7.59, 7.38], [3.62, 8.93, 7.68], [7.24, 8.69, 7.57], [1.47, 10.15, 7.71], [5.76, 10.15, 7.71], [1.82, 6.45, 9.38], [5.42, 6.45, 9.38], [1.73, 1.21, 9.24], [5.51, 1.21, 9.24], [3.62, 7.94, 9.47], [7.24, 5.31, 9.44], [7.24, 2.2, 9.17], [3.62, 0.84, 8.72], [7.24, 8.06, 9.44], [3.62, 5.1, 9.23], [1.66, 0.01, 10.87], [2.06, 2.61, 10.69], [5.17, 2.61, 10.69], [5.58, 0.01, 10.87], [7.24, 3.9, 10.99], [3.62, 8.85, 11.38], [0.0, 9.01, 11.19], [3.62, 3.92, 10.92], [5.68, 7.73, 11.5], [5.18, 5.11, 11.43], [2.05, 5.11, 11.43], [1.56, 7.73, 11.5], [5.41, 1.36, 12.94], [1.83, 1.36, 12.94], [5.45, 6.37, 12.98], [1.79, 6.37, 12.98], [7.24, 2.58, 12.92], [3.62, 0.04, 13.02], [3.62, 7.31, 13.01], [7.24, 5.46, 13.0], [3.62, 2.96, 12.87], [0.0, 9.95, 12.96], [5.19, 5.12, 14.54], [5.67, 7.68, 14.54], [1.57, 7.68, 14.54], [2.05, 5.12, 14.54], [3.62, 8.96, 14.78], [0.0, 3.84, 14.78], [3.62, 3.84, 14.78], [0.0, 8.96, 14.78], [2.05, 2.56, 15.02], [1.57, 0.0, 15.02], [5.67, 10.24, 15.02], [5.19, 2.56, 15.02], [1.81, 6.4, 16.59], [5.43, 6.4, 16.59], [1.81, 1.28, 16.59], [5.43, 1.28, 16.59], [3.62, 7.68, 16.59], [0.0, 5.12, 16.59], [0.0, 2.22, 16.59], [3.62, 0.34, 16.59], [0.0, 8.02, 16.59], [3.62, 4.78, 16.59], [1.57, 0.0, 18.16], [2.05, 2.56, 18.16], [5.19, 2.56, 18.16], [5.67, 0.0, 18.16], [0.0, 3.84, 18.4], [3.62, 8.96, 18.4], [0.0, 8.96, 18.4], [3.62, 3.84, 18.4], [5.67, 7.68, 18.64], [5.19, 5.12, 18.64], [2.05, 5.12, 18.64], [1.57, 7.68, 18.64], [5.44, 1.34, 20.08], [1.83, 1.25, 20.25], [5.44, 6.43, 20.22], [1.8, 6.35, 20.19], [0.04, 2.53, 20.11], [3.72, 10.23, 20.15], [3.6, 7.3, 20.14], [7.23, 5.44, 20.18], [3.6, 2.82, 20.26], [7.1, 9.95, 20.33], [5.15, 5.08, 21.68], [5.66, 7.91, 21.69], [1.49, 7.6, 21.73], [2.11, 4.96, 21.65], [3.47, 8.75, 21.8], [7.22, 3.88, 21.88], [3.66, 3.67, 22.14], [0.07, 9.0, 22.19], [1.88, 2.49, 22.42], [1.85, 10.13, 22.05], [6.97, 0.46, 23.36], [5.37, 2.45, 22.29], [1.89, 6.01, 23.7], [5.38, 6.12, 23.74], [1.78, 1.0, 23.83], [5.51, 1.61, 24.35], [3.6, 7.5, 23.48], [7.23, 5.01, 23.6], [1.38, 2.17, 25.47], [3.87, 0.4, 23.77], [7.14, 7.7, 23.87], [3.68, 4.68, 23.86], [1.77, 9.5, 24.85], [5.8, 9.63, 25.71], [3.83, 8.85, 25.08], [0.26, 8.44, 25.67], [4.9, 6.94, 25.72], [2.26, 6.18, 25.81], [5.6, 9.79, 48.49], [3.18, 8.94, 48.41], [0.77, 8.08, 48.58], [1.98, 9.78, 46.45], [6.8, 8.93, 46.41], [6.83, 1.23, 46.41], [5.61, 9.77, 44.31], [3.19, 8.92, 44.33], [0.77, 8.07, 44.32], [1.98, 9.77, 42.23], [6.81, 8.92, 42.23], [6.8, 1.24, 42.23], [5.6, 9.77, 40.12], [3.19, 8.92, 40.12], [0.77, 8.07, 40.12], [1.98, 9.77, 38.01], [6.81, 8.92, 38.01], [6.8, 1.24, 38.01], [5.6, 9.77, 35.9], [3.19, 8.92, 35.91], [0.77, 8.07, 35.91], [1.98, 9.77, 33.8], [6.81, 8.92, 33.8], [6.8, 1.24, 33.8], [5.58, 9.78, 31.72], [3.18, 8.92, 31.74], [0.77, 8.04, 31.74], [1.9, 9.84, 29.73], [6.78, 8.93, 29.67], [6.81, 1.26, 29.55], [5.56, 9.8, 27.57], [3.25, 8.91, 27.79], [1.06, 7.83, 28.02], [0.77, 2.96, 48.49], [5.59, 2.11, 48.41], [3.18, 1.25, 48.58], [4.39, 2.96, 46.45], [1.97, 2.11, 46.41], [2.0, 4.65, 46.41], [0.78, 2.95, 44.31], [5.6, 2.09, 44.33], [3.19, 1.24, 44.32], [4.39, 2.95, 42.23], [1.98, 2.09, 42.23], [1.97, 4.66, 42.23], [0.77, 2.95, 40.12], [5.6, 2.09, 40.12], [3.18, 1.24, 40.12], [4.39, 2.95, 38.01], [1.98, 2.09, 38.01], [1.97, 4.66, 38.01], [0.77, 2.95, 35.9], [5.6, 2.09, 35.91], [3.18, 1.24, 35.91], [4.39, 2.95, 33.8], [1.98, 2.09, 33.8], [1.97, 4.66, 33.8], [0.77, 2.94, 31.66], [5.6, 2.1, 31.67], [3.18, 1.27, 31.69], [4.4, 2.94, 29.51], [1.95, 2.13, 29.52], [2.03, 4.66, 29.55], [0.85, 2.82, 27.09], [5.6, 2.11, 27.46], [3.28, 1.1, 27.67], [3.19, 6.37, 48.49], [0.77, 5.52, 48.41], [5.6, 4.67, 48.58], [6.8, 6.37, 46.45], [4.38, 5.52, 46.41], [4.41, 8.06, 46.41], [3.19, 6.36, 44.31], [0.78, 5.5, 44.33], [5.6, 4.65, 44.32], [6.81, 6.36, 42.23], [4.39, 5.51, 42.23], [4.39, 8.07, 42.23], [3.19, 6.36, 40.12], [0.77, 5.51, 40.12], [5.59, 4.66, 40.12], [6.81, 6.36, 38.01], [4.39, 5.51, 38.01], [4.39, 8.07, 38.01], [3.19, 6.36, 35.9], [0.77, 5.51, 35.91], [5.59, 4.66, 35.91], [6.81, 6.36, 33.8], [4.39, 5.51, 33.8], [4.39, 8.07, 33.8], [3.2, 6.34, 31.67], [0.79, 5.49, 31.69], [5.6, 4.65, 31.7], [6.83, 6.29, 29.57], [4.44, 5.45, 29.56], [4.44, 7.96, 29.71], [3.67, 6.44, 26.97], [0.85, 5.37, 27.49], [5.78, 4.59, 27.51]], "largest_force_eV_per_A": 0.084}, "notes_on_the_results": {"warnings": ["The slab of Lu₂Sn₂O₇ carries a field, by which its levels are put 0.20 eV lower at the interface than in its middle. The values are less sure for that.", "Lu₂Sn₂O₇'s bare levels, and so the dipole, are those of its partly filled plane, and may be far from a real surface's. So may the line-up, where the crystals hardly bond.", "Alone, the slab of TiPtGe has states deep in its gap, as a face that isn't fully reconstructed does. Its bare levels, the dipole and the work may therefore be far from a real surface's, and so may the line-up where the crystals hardly bond.", "The joined cell has rearranged, moving an atom of O in Lu₂Sn₂O₇ by 2.1 Å, and another search could end elsewhere.", "The crystals have begun to react or mix, and the values include that. These atoms have lost at least half of their shortest bonds to their own crystal, and are bonded to the other: 3 O of Lu₂Sn₂O₇ (from Sn to Ti).", "Relaxation hadn't settled in the joined cell (0.08 eV/Å)."]}, "run_times": ["structure search with the learned potential PET-MAD and D3 (209 atoms): 763 s on 16 vCPUs (AMD EPYC).", "r²SCAN+rVV10 potentials and edges of a bulk crystal in our DFT code (22 atoms): 13 s on 16 vCPUs (Intel Xeon).", "HSE06 band edges of a bulk crystal in our DFT code (22 atoms): 126 s on 60 vCPUs (AMD EPYC).", "r²SCAN+rVV10 potentials and edges of a bulk crystal in our DFT code (3 atoms): 5 s on 16 vCPUs (AMD EPYC).", "HSE06 band edges of a bulk crystal in our DFT code (3 atoms): 8 s on 16 vCPUs (AMD EPYC).", "r²SCAN+rVV10 relaxation of a slab in our DFT code, 4 runs (110 to 209 atoms): 323 to 10,573 s each on 16 vCPUs (Intel Xeon).", "r²SCAN+rVV10 single point of a slab in our DFT code, 2 runs (110 to 209 atoms): 389 to 5,356 s each on 16 vCPUs (Intel Xeon).", "r²SCAN+rVV10 relaxation of a slab in our DFT code (99 atoms): 98 s on 16 vCPUs (AMD EPYC).", "r²SCAN+rVV10 single point of a slab in our DFT code (99 atoms): 225 s on 16 vCPUs (Intel Xeon)."]}